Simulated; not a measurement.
{"property": "segregation of a dopant, solute or vacancy to a planar fault", "host": "SiC", "host_structure": "4H", "fault": "stacking fault (4,1) on (0 0 0 1)", "guest": "Sb on a site of Si, at a charge of +1", "series": ["Guests on sites of Si at the stacking fault (4,1) on (0 0 0 1) in 4H-SiC"], "definition": "A segregation energy is that of the cell with the guest at a site, less that with it at the reference, 10.4 Å from the fault's middle. A negative one means that the fault binds the guest. The fault's numbers are Zhdanov's, counted towards the Si face. The cell has a uniform background of opposite charge, and no free carriers. The record is for this charge alone, which needn't be the stable one. The fault is polar: in r²SCAN an electron's potential energy steps by −0.068 eV across it, as the height rises towards the cation face. So a positive guest lies 0.068 eV higher anywhere above the fault, until free carriers screen the step. Its energies are shifted to count from the crystal on the other side, with the repeated cell's own field taken out. Every method takes r²SCAN's step, so they agree more than they otherwise would. The perfect crystal has two unlike sites, and the reference is the lower, which is hexagonal. Far from the fault the cubic one lies 0.026 eV higher in r²SCAN, and that much of such a site's energy isn't the fault's doing.", "method": "r²SCAN in VASP 6.6.1, with plane waves and PAW, in a fixed periodic cell of 216 sites, in which the faults lie 23 Å apart and the guest 10.7 Å from its images. The learned potential PET-MAD, which knows no charge, relaxed 24 starts, with the guest or its neighbours pushed off each site. r²SCAN relaxed every atom, from each ideal site, shaken and without symmetry. It took the PAW files C, Si and Sb_GW, and our own optimiser moved the atoms. Any Bader charges are critic2's, on VASP's grid, and any moments are within the PAW spheres. The plane waves had a cutoff of 500 eV, with Gaussian smearing of 0.01 eV, and energies are taken to zero width. The k-mesh was 2×2×1, shifted off Γ. Each final structure was run with and without spin, unless it had closed shells and a gap of over 0.4 eV, and the lower state kept. HSE06 and PBEsol repeated the main sites as single points on r²SCAN's structures, at 500 and 500 eV. The structures were scaled by 1.001 for PBEsol, which brings the pure host to that functional's own volume. HSE06 began from r²SCAN's spin, at the one k-point (¼, ¼, ¼) and with a coarser grid for the orbitals, and its energies add r²SCAN's change from those to its own mesh and grid. There is no spin–orbit coupling, and no vibration or temperature. Neighbours are listed out to 2.30 Å, or to 1.22 times the nearest one's distance if that is more. The clean fault's and the perfect crystal's values are from smaller cells, with their own meshes and cutoffs. VASP's warning BRMIX is harmless where it comes from starting a charged cell with neutral atoms' densities.", "known_errors": "No segregation energy has been checked against a measurement. Wider or longer cells moved ten guests' energies by 0.003 eV (3%) on average, and at most by 0.019. A search with about three times the starts, and harder shakes, changed one of 32 cases drawn at random by over 0.01 eV: an interstitial H, by 0.08. None of those guests had a lone pair. Any checks and tests that are quoted were made in another program, our DFT code, on like cells. On 33 cases in semiconductors, the two programs' segregation energies differed on average by 0.005 eV (2%) in r²SCAN and 0.004 (2%) in HSE06, and at most by 0.04 of 1.5 eV.", "segregation_energy_on_the_site_nearest_the_fault's_middle_eV": {"r2SCAN": 0.124, "HSE06": 0.123, "PBEsol": 0.116}, "agreement": "The methods agree on the sign. They span 0.008, or 7% of their mean size.", "lowest_site_near_the_fault": {"height_ang": -4.72, "segregation_energy_eV": {"r2SCAN": 0.021, "HSE06": 0.02, "PBEsol": 0.021}}, "sites": [{"height_ang": 0.31, "segregation_energy_eV": {"r2SCAN": 0.124, "HSE06": 0.123, "PBEsol": 0.116}, "r2SCAN": {"without_the_guest": {"stacking": "cubic", "neighbours_ang": "3 C at 1.883, 1 C at 1.888"}, "neighbours_ang": "4 C at 2.060", "move_off_the_site_ang": 0.0, "bader_charge_e": 1.7, "gap_on_a_mesh_that_misses_the_band_edges_eV": 2.26}}, {"height_ang": -2.21, "segregation_energy_eV": {"r2SCAN": 0.052, "HSE06": 0.049, "PBEsol": 0.047}, "r2SCAN": {"without_the_guest": {"stacking": "cubic", "neighbours_ang": "3 C at 1.883, 1 C at 1.888"}, "neighbours_ang": "3 C at 2.059, 1 C at 2.065", "move_off_the_site_ang": 0.0, "bader_charge_e": 1.7, "gap_on_a_mesh_that_misses_the_band_edges_eV": 2.28}}, {"height_ang": 2.82, "segregation_energy_eV": {"r2SCAN": 0.137}, "r2SCAN": {"without_the_guest": {"stacking": "hexagonal", "neighbours_ang": "3 C at 1.885, 1 C at 1.893"}, "neighbours_ang": "3 C at 2.061, 1 C at 2.066", "move_off_the_site_ang": 0.0, "bader_charge_e": 1.7, "gap_on_a_mesh_that_misses_the_band_edges_eV": 2.33}}, {"height_ang": -4.72, "segregation_energy_eV": {"r2SCAN": 0.021, "HSE06": 0.02, "PBEsol": 0.021}, "r2SCAN": {"without_the_guest": {"stacking": "cubic", "neighbours_ang": "3 C at 1.882, 1 C at 1.888"}, "neighbours_ang": "3 C at 2.057, 1 C at 2.062", "move_off_the_site_ang": 0.01, "bader_charge_e": 1.7, "gap_on_a_mesh_that_misses_the_band_edges_eV": 2.37}}, {"height_ang": -9.76, "segregation_energy_eV": {"r2SCAN": 0.026}, "r2SCAN": {"without_the_guest": {"stacking": "cubic", "neighbours_ang": "3 C at 1.882, 1 C at 1.887"}, "neighbours_ang": "3 C at 2.057, 1 C at 2.061", "move_off_the_site_ang": 0.0, "bader_charge_e": 1.7, "gap_on_a_mesh_that_misses_the_band_edges_eV": 2.6}}, {"height_ang": 10.38, "role": "the reference", "stands_at_eV": 0.068, "r2SCAN": {"without_the_guest": {"stacking": "hexagonal", "neighbours_ang": "3 C at 1.885, 1 C at 1.893"}, "neighbours_ang": "3 C at 2.061, 1 C at 2.068", "move_off_the_site_ang": 0.0, "bader_charge_e": 1.7, "gap_on_a_mesh_that_misses_the_band_edges_eV": 2.61}}], "clean_fault_r2SCAN": {"energy_mJ_per_m2": 15.2, "expansion_along_the_normal_ang": -0.001, "volume_for_each_site_ang3": 10.31}, "perfect_crystal_r2SCAN": {"space_group": "P6_3mc (186)", "unstrained_cell_to_which_the_indices_refer": {"a_ang": 3.076, "b_ang": 3.076, "c_ang": 10.071, "alpha": 90.0, "beta": 90.0, "gamma": 120.0}, "bulk_modulus_at_fixed_shape_and_sites_GPa": 228, "unstrained_gap_on_its_own_denser_mesh_eV": 2.61}, "structures_r2SCAN": {"about": "The atoms are those nearest the guest, in Å from it, with z along the fault's normal.", "cell_ang": [[9.228, -5.328, 0.0], [0.0, 10.655, 0.0], [0.0, 0.0, 22.658]], "at_a_height_of_0.31_ang": ["Sb 0.000 0.000 0.000", "C -1.681 -0.970 -0.687", "C 0.000 1.941 -0.686", "C 1.681 -0.970 -0.687", "C 0.000 0.000 2.063", "Si 1.568 2.713 0.004", "Si 3.133 0.001 0.004", "Si -1.566 -2.714 0.004", "Si 1.566 -2.714 0.004", "Si -3.133 0.001 0.004", "Si -1.568 2.713 0.004", "Si -1.566 -0.904 -2.572", "Si 0.000 1.808 -2.572", "Si 1.566 -0.904 -2.572", "Si 1.570 0.907 2.574", "Si 0.000 -1.813 2.574", "Si -1.571 0.907 2.574"], "at_the_reference": ["Sb 0.000 0.000 0.000", "C -1.680 -0.970 -0.697", "C 1.680 -0.970 -0.697", "C 0.000 1.939 -0.697", "C 0.000 0.000 2.068", "Si 1.564 2.714 0.000", "Si -3.132 -0.003 0.000", "Si -1.564 2.714 0.000", "Si 3.133 -0.003 0.000", "Si -1.569 -2.711 0.000", "Si 1.569 -2.712 0.000", "Si 1.571 -0.908 2.572", "Si 0.000 1.814 2.572", "Si -1.572 -0.907 2.572", "Si -1.565 -0.903 -2.582", "Si 0.000 1.807 -2.581", "Si 1.566 -0.903 -2.582"]}, "run_times": ["r²SCAN relaxation of the perfect crystal, in VASP (8 atoms): 614 s on 16 vCPUs (AMD EPYC).", "r²SCAN relaxation of a fault, with single points of it and of the perfect crystal, in VASP, 2 runs (18 to 42 atoms): 239 to 619 s each on 32 vCPUs (AMD EPYC, Intel Xeon).", "a search of a guest's sites and forms on the learned potential PET-MAD (216 atoms): 100 s on 16 vCPUs (AMD EPYC).", "r²SCAN runs of the wide cell without a guest, in VASP, 2 runs (216 atoms): 353 to 3,154 s each on 32 vCPUs (AMD EPYC, Intel Xeon).", "r²SCAN relaxation and single point of a guest at one site, in VASP, 6 runs (216 atoms): 2,672 to 4,974 s each on 32 vCPUs (AMD EPYC).", "HSE06 single points on r²SCAN's structures, in VASP, 4 runs (216 atoms): 1,452 to 1,933 s each on 32 vCPUs (AMD EPYC, Intel Xeon).", "PBEsol search for the perfect crystal's volume, in VASP (8 atoms): 41 s on 16 vCPUs (AMD EPYC).", "PBEsol single points on r²SCAN's structures, in VASP, 4 runs (216 atoms): 212 to 966 s each on 32 vCPUs (AMD EPYC, Intel Xeon)."]}